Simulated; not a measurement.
{"material": "amorphous Si₅₅Mg₄₅ oxynitride with 32% N", "family": "silicate, aluminate and oxynitride glasses", "design": {"Al": 0, "Mg": 45, "Sr": 0, "La": 0, "Y": 0, "Sc": 0, "Ta": 0, "Ti": 0, "nitrogen": 32}, "nominal_atomic_percent": {"Si": 23.54, "Mg": 19.26, "O": 38.89, "N": 18.3}, "method": "One small cell of this glass, which a learned potential quenched from the melt. r²SCAN in the DFT code relaxed the atoms without spin, in a cell whose volume the potential had set, and HSE06 was run on the result. A gap lies between a cell's highest filled and lowest empty levels at Γ, so tail and defect states count. The formation energy is from the elements' crystals and O₂ and N₂ molecules, with no correction. The quench is many orders of magnitude faster than any real melt's, and the glass has no hydrogen or pores, so a deposited film may be denser or lighter. This composition may crystallise, unmix or lose nitrogen when it is really melted.", "check_against_measurements": "None of these values has been checked against measurements.", "atoms_in_the_cell": {"Mg": 15, "N": 14, "O": 30, "Si": 18}, "shows_crystalline_order": false, "formation_energy_ev_per_atom": -2.285, "r2scan_gap_ev": 3.223, "hse06_gap_ev": 4.108, "relaxation": {"converged": true, "steps": 6, "energy_change_ev": -0.106, "largest_force_left_ev_per_angstrom": 0.039}, "structure_from_the_learned_potential": {"cubic_cell_side_angstrom": 9.723, "positions_angstrom": {"Mg": [[3.182, 6.06, 0.246], [3.592, 9.25, 7.697], [8.361, 6.867, 9.406], [8.234, 1.898, 3.871], [2.465, 9.232, 4.43], [0.387, 4.502, 9.201], [2.804, 4.569, 7.6], [0.726, 7.296, 1.604], [7.184, 0.867, 8.016], [8.422, 5.057, 6.363], [5.19, 1.333, 0.901], [9.248, 4.863, 2.502], [2.317, 6.028, 4.021], [5.166, 0.313, 4.973], [6.998, 3.74, 9.636]], "N": [[6.33, 4.886, 6.446], [1.454, 1.81, 6.212], [3.985, 3.179, 6.391], [8.93, 1.059, 7.094], [3.744, 1.382, 8.823], [2.331, 8.255, 0.476], [7.231, 8.226, 2.296], [1.29, 8.836, 7.732], [0.561, 9.143, 4.987], [1.15, 1.177, 0.237], [1.149, 6.557, 5.743], [5.659, 7.69, 4.179], [9.265, 8.599, 0.374], [8.687, 0.991, 2.082]], "O": [[6.839, 0.252, 0.161], [8.198, 7.524, 4.91], [5.352, 3.699, 4.065], [3.483, 1.15, 4.575], [6.873, 5.666, 9.017], [8.819, 3.078, 0.214], [4.357, 5.379, 8.474], [4.599, 7.268, 1.442], [7.805, 3.719, 3.042], [5.842, 3.163, 1.436], [2.46, 3.526, 4.128], [5.512, 7.281, 7.082], [0.725, 3.136, 2.197], [8.836, 3.157, 5.258], [9.062, 6.688, 7.61], [2.162, 3.635, 9.19], [3.14, 2.509, 1.554], [5.321, 0.68, 6.901], [7.046, 0.323, 4.437], [3.714, 8.457, 5.804], [2.556, 5.123, 2.116], [1.786, 6.094, 8.376], [9.494, 5.757, 0.818], [9.668, 3.922, 7.432], [4.275, 0.05, 2.05], [4.073, 5.74, 5.282], [2.681, 7.861, 3.101], [6.137, 2.608, 8.316], [6.209, 5.607, 2.424], [0.301, 6.588, 3.369]], "Si": [[5.79, 5.774, 7.81], [0.562, 0.221, 6.493], [7.997, 9.433, 1.216], [2.542, 2.158, 0.006], [0.916, 7.035, 7.351], [5.868, 7.166, 2.48], [5.059, 4.337, 5.534], [9.594, 2.553, 6.559], [2.781, 2.383, 5.31], [6.27, 4.003, 2.73], [3.427, 8.464, 1.754], [4.783, 7.246, 5.595], [0.13, 7.508, 4.764], [2.313, 3.558, 2.469], [1.04, 9.208, 9.498], [7.224, 8.494, 4.03], [9.616, 2.017, 1.149], [4.769, 2.069, 7.634]]}}, "structure_relaxed_by_dft": {"cubic_cell_side_angstrom": 9.723, "positions_angstrom": {"Mg": [[3.181, 6.057, 0.226], [3.498, 9.29, 7.673], [8.347, 6.865, 9.403], [8.27, 1.899, 3.884], [2.478, 9.233, 4.426], [0.376, 4.49, 9.222], [2.734, 4.577, 7.579], [0.685, 7.3, 1.587], [7.196, 0.9, 8.022], [8.495, 5.047, 6.344], [5.192, 1.325, 0.891], [9.231, 4.879, 2.525], [2.326, 6.049, 4.007], [5.19, 0.319, 4.974], [6.982, 3.749, 9.651]], "N": [[6.364, 4.85, 6.457], [1.484, 1.77, 6.206], [3.977, 3.189, 6.39], [8.944, 1.079, 7.081], [3.742, 1.386, 8.829], [2.307, 8.244, 0.494], [7.232, 8.242, 2.303], [1.274, 8.823, 7.732], [0.563, 9.128, 4.973], [1.13, 1.184, 0.221], [1.13, 6.517, 5.765], [5.661, 7.717, 4.184], [9.249, 8.6, 0.366], [8.667, 1.003, 2.085]], "O": [[6.823, 0.241, 0.154], [8.205, 7.5, 4.904], [5.356, 3.687, 4.074], [3.516, 1.146, 4.555], [6.851, 5.675, 9.03], [8.796, 3.07, 0.189], [4.345, 5.373, 8.438], [4.601, 7.267, 1.433], [7.795, 3.723, 3.054], [5.826, 3.171, 1.447], [2.431, 3.498, 4.126], [5.544, 7.257, 7.074], [0.702, 3.158, 2.168], [8.923, 3.177, 5.243], [9.048, 6.688, 7.621], [2.17, 3.639, 9.206], [3.12, 2.493, 1.562], [5.299, 0.715, 6.892], [7.082, 0.316, 4.471], [3.721, 8.447, 5.819], [2.554, 5.112, 2.138], [1.768, 6.096, 8.405], [9.462, 5.75, 0.829], [0.051, 3.919, 7.419], [4.271, 0.052, 2.024], [4.092, 5.748, 5.271], [2.714, 7.867, 3.107], [6.118, 2.622, 8.333], [6.208, 5.619, 2.443], [0.326, 6.603, 3.368]], "Si": [[5.795, 5.749, 7.804], [0.554, 0.205, 6.48], [7.991, 9.441, 1.209], [2.532, 2.153, 0.006], [0.904, 7.03, 7.376], [5.864, 7.191, 2.49], [5.081, 4.333, 5.545], [9.649, 2.553, 6.551], [2.795, 2.361, 5.303], [6.265, 4.016, 2.741], [3.43, 8.466, 1.747], [4.798, 7.25, 5.6], [0.142, 7.49, 4.776], [2.291, 3.547, 2.465], [1.023, 9.214, 9.496], [7.238, 8.492, 4.036], [9.59, 2.019, 1.136], [4.763, 2.083, 7.643]]}}, "run_times": ["a learned potential's quench at 7 K/ps in LAMMPS, 4 melts to a run, 4 runs (397 to 404 atoms): 4,536 to 4,929 s each on 4 vCPUs (AMD EPYC).", "a learned potential's quench of 6 small cells in LAMMPS (77 atoms): 355 s on 4 vCPUs (AMD EPYC).", "r²SCAN relaxation, 6 runs (77 atoms): 13 to 45 s each on 16 vCPUs (AMD EPYC).", "r²SCAN single point, 6 runs (77 atoms): 5 to 9 s each on 16 vCPUs (AMD EPYC).", "HSE06 single point, 6 runs (77 atoms): 15 to 44 s each on 16 vCPUs (AMD EPYC, Intel Xeon)."]}